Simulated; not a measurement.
{"formula": "CsKPoO3", "space_group": "P-3m1", "property": "orbital make-up of the electronic states", "method": {"name": "r²SCAN, with Löwdin's projections of the states", "program": "our DFT code", "known_error": "In our tests on 61 crystals, our DFT code and VASP agreed within 0.05 eV on a centre and 1 point on a share nine times in ten, but another choice of orbitals often changes a share by 10 to 60% of itself, and typically moves a centre by 0.1 eV, or by 0.3 for an early metal's d and 0.7 for a metal's p."}, "notes": ["Our DFT code projects the states on free atoms' orbitals, made orthogonal by Löwdin's method, and our own script averages over energy, so counts and shares are approximate.", "A shell's centre is the mean energy of the middle 80% of its filled states, over all its element's atoms, and its marks are the means around their 10% and 90% points. Its count includes its share of the bonds, so a formally empty shell has one too.", "What a shell has below the lowest energy that is counted, as in the 2s bands of N, O and F, is left out, so its count can be short.", "Energies are from the valence-band top, and states are counted down to −12 eV, or −17 for Cs 5p and K 3p. A shell may have gaps between its marks, so its centre is a mean and needn't be a level. Weight in a distant band can pull a mark far out, and the centre too.", "The shares of the highest filled and the lowest empty state are means over any states that are degenerate with them. Those within 0.3 eV can differ, since a flatter band nearby can outweigh that state.", "The rest of the states lies in shells that aren't named, such as most elements' outer s, or in no orbital, as between the atoms. Most metals' empty p shells aren't projected on, so their neighbours' counts and shares take in part of that weight.", "The empty d shell of Cs isn't projected on, so the other atoms' shares take in part of that weight.", "These states are calculated without spin–orbit coupling, which would split Cs 5p and Po 6p.", "The remaining notes are on the crystal's structure and ground state.", "Rough estimates, from structures that learned potentials relaxed, put some other structures of this formula higher, and DFT didn't calculate them.", "Nearly all the compounds of Po from which the hull is built are copies of like elements' compounds, so a missing competing phase is likelier than usual."], "caution": "The crystal's structure or ground state is in some doubt; see the notes after the results.", "structure": {"cell": {"a": 6.546, "c": 7.533}, "sites": [["Cs", "2d", "1/3", "2/3", 0.1246], ["K", "1a", 0, 0, 0], ["K", "1b", 0, 0, 0.5], ["Po", "2d", "1/3", "2/3", 0.6367], ["O", "6i", 0.1801, 0.8199, 0.7595]], "relaxed_in": "r²SCAN", "starting_structure": "a guess, made by putting other elements into another crystal's structure, with its cell estimated from like compounds, by learned potentials and a fit to DFT's volumes"}, "values": {"filled_shells": {"Cs 5p": {"electrons_per_atom": 5.9, "centre_eV": -6.77, "lower_mark_eV": -7.0, "upper_mark_eV": -6.4}, "K 3p": {"electrons_per_atom": 6.0, "centre_eV": -11.39, "lower_mark_eV": -11.5, "upper_mark_eV": -11.1}, "Po 6p": {"electrons_per_atom": 2.1, "centre_eV": -3.01, "lower_mark_eV": -5.1, "upper_mark_eV": -2.0}, "O 2p": {"electrons_per_atom": 5.1, "centre_eV": -1.08, "lower_mark_eV": -3.2, "upper_mark_eV": -0.2}}, "shares_within_0.3_eV_of_the_valence_band_top_percent": {"O 2p": 90, "Po 6p": 3, "the rest": 8}, "shares_within_0.3_eV_of_the_conduction_band_bottom_percent": {"Po 6p": 45, "O 2p": 30, "the rest": 25}, "shares_of_the_highest_filled_state_percent": {"O 2p": 86, "Po 6p": 4, "the rest": 10}, "shares_of_the_lowest_empty_state_percent": {"Po 6p": 39, "O 2p": 27, "the rest": 33}}, "ground_state": {"method": "r²SCAN", "program": "our DFT code", "energy_above_hull_meV_per_atom": 23, "magnetic_order": "none"}, "notes_on_the_results": {"notes": ["The highest energy at which Cs 5p holds most of the states is −6.47 eV, and the next band begins 3.00 eV above that. The highest energy at which K 3p holds most of the states is −11.12 eV, and the next band begins 0.75 eV above that.", "The remaining notes are on the crystal's structure and ground state.", "Spin–orbit coupling narrows the gap in r²SCAN little, if at all. In our tests on such compounds of Pb, Bi or Po, that gap was typically 20 to 30% narrower than HSE06's, which may itself be too wide."]}, "run_times": {"this_property": ["Our DFT code, r²SCAN single point with density of states (12 atoms, 100 k-points, 800-point k-mesh for the density of states): 25 s on 16 vCPUs (Intel Xeon)."]}}